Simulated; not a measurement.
{"material": "C2/m MgMoO₄(110) on F-43m InP(110)", "family": "junctions of semiconductors and insulators", "design": {"substrate": "InP", "film": "MgMoO4", "fit": 1}, "method": "One abrupt interface between two stoichiometric slabs in vacuum, at 0 K, with the film strained to the substrate. Indices are on the axes of each space group's standard setting. Each crystal was relaxed beforehand in r²SCAN+rVV10 in VASP. The learned potential PET-MAD ranked its faces and endings, and with D3 chose the arrangement, and but for magnetic metals and some other magnets set the film's thinning and inner displacements and each slab's far face, which DFT holds as they are. r²SCAN+rVV10 in our DFT code (PAW, 480 eV, dipole correction) relaxed up to 6 Å on each side of the interface, and the same atoms of each slab alone, for up to three pairs of endings. The values are those of the pair with the highest work of separation less the cost of its two cuts, which is the potential's less what the bare slabs gain in DFT. Band edges are those of the unstrained bulk crystals in HSE06, plus any spin–orbit shift from r²SCAN in VASP, lined up by the atoms' potentials in each slab's middle, and followed to the interface along any field there.", "check_against_measurements": {"summary": "The valence offsets were compared with published measurements on 103 pairs, whatever face was measured, and the conduction offsets on 40, many of them derived from measured gaps. They were 0.91 and 0.93 eV off (root mean square). Half of the valence offsets were within 0.38 eV, but 19 missed by over 1 eV, and the worst by 3.9 eV. Sorted afterwards, those with a face that is said to be made neutral by a partly filled plane, or with a warning of a field, did no better than predicting no change, and those with a gap of over 6 eV were about 1.2 eV off. The work and the dipole are unchecked. About a fifth of the library was added after this comparison: most of its magnets, ordered alloys and semimetals, every crystal of over 24 atoms, and those with Pr, Nd or a noble gas.", "properties": {"valence offset": {"bar": "missed, with a mean error in a change of 0.92 eV, against a bar of 0.35 and 1.76 for predicting no change", "least_change_taken_as_resolved": "0.95 eV"}, "conduction offset": {"bar": "missed, with a mean error in a change of 0.70 eV, against a bar of 0.35 and 1.42 for predicting no change", "least_change_taken_as_resolved": "0.95 eV"}}}, "known_limit": "Our DFT code often warns that a k-mesh, which is shifted off Γ, lacks the crystal's symmetry. For 107 bulk crystals with that warning, the HSE06 gaps were within 0.1 eV of VASP's. Its effect on the slabs is untested.", "warnings": ["Nothing tests how far the two crystals would react in time, or whether this interface could be grown. Other faces, endings or oxygen contents can give very different values."], "substrate": {"formula": "InP", "space_group": "F-43m", "lattice_lengths_A": [5.886, 5.886, 5.886], "face": "(110)", "cells_in_the_ending": 1, "outer_planes_before_relaxing": "InP, InP at 2.1 Å", "on_the_relaxed_bare_face": "each element's outermost atom lies at a depth of 0.0 Å for P and 0.7 Å for In", "hse06_gap_eV": 1.38, "r2scan_rvv10_gap_without_spin_orbit_coupling_eV": 1.06, "spin_orbit_coupling_included": true, "bare_ionisation_energy_eV": 5.61, "bare_electron_affinity_eV": 4.23}, "film": {"formula": "MgMoO4", "space_group": "C2/m", "lattice_lengths_A": [10.24, 9.211, 7.018], "face": "(110)", "cells_in_the_ending": 1, "outer_planes_before_relaxing": "O₂, Mg₂O₄ at 0.6 Å, Mo₂ at 1.0 Å, O₃ at 2.6 Å", "on_the_relaxed_bare_face": "each element's outermost atom lies at a depth of 0.0 Å for O, 0.4 Å for Mg and 0.7 Å for Mo", "note": "The lattice lengths are the unstrained crystal's, and the bare levels the strained film's.", "hse06_gap_eV": 5.12, "r2scan_rvv10_gap_without_spin_orbit_coupling_eV": 4.03, "spin_orbit_coupling_included": true, "bare_ionisation_energy_eV": 7.91, "bare_electron_affinity_eV": 2.8}, "fit": "2 cells of MgMoO₄(110) on 4 of InP(110), with [001] along [1-1-2], in 98.0 Å² and 232 atoms; the film is strained by +4.9% and −0.9% in the plane and −1.1% along its normal", "values": {"valence_offset_eV": -2.73, "conduction_offset_eV": 1.0, "work_of_separation_J_per_m2": 0.35, "shortest_distance_across_A": 2.31, "interface_dipole_eV": -0.44, "alignment": "straddling (type I), with the lower conduction edge in InP and the higher valence edge in InP"}, "standard_errors": {}, "definitions": {"valence_offset_eV": "The film's valence edge less the substrate's.", "conduction_offset_eV": "The film's conduction edge less the substrate's.", "work_of_separation_J_per_m2": "The energy to part the interface into two relaxed slabs, with the film still strained.", "shortest_distance_across_A": "The shortest distance between an atom of the substrate and one of the film.", "interface_dipole_eV": "How far joining raises the film's levels against the substrate's, from where a common vacuum level puts them."}, "search": ["the learned potential PET-MAD, with D3's dispersion, relaxed 32 placings, and has a work of separation of 0.34 J/m² for this one", "InP ends, before relaxing and in one cell of its face, in InP, InP at 2.1 Å", "MgMoO₄ ends, before relaxing and in one cell of its face, in O₂, Mg₂O₄ at 0.6 Å, Mo₂ at 1.0 Å, O₃ at 2.6 Å"], "other_endings": [], "bonding": "shortest distance across 2.31 Å (O–In, the film's atom first); contacts within 1.17 times their covalent radii and 0.7 Å of both atoms' shortest: O–In 1.0 per nm² at 2.31 Å, Mg–P 2.0 per nm² at 2.62–2.68 Å", "structure": {"cell_A": [[4.162, 5.886, 0.0], [-12.486, 5.886, 0.0], [0.0, 0.0, 56.0]], "symbols": "In P In P In P In P In P In P In P In P In P In P In P In P In P In P In P In P In P In P In P In P In P In P In P In P In P In P In P In P In P In P In P In P In P In P In P In P In P In P In P In P In P In P In P In P O O Mg O O Mg O O Mo Mo O O O O Mo Mo O O Mg O O Mg O O O O Mg O O Mg O O Mo Mo O O O O Mo Mo O O Mg O O Mg O O O O Mg O O Mg O O Mo Mo O O O O Mo Mo O O Mg O O Mg O O O O Mg O O Mg O O Mo Mo O O O O Mo Mo O O Mg O O Mg O O O O Mg O O Mg O O Mo Mo O O O O Mo Mo O O Mg O O Mg O O O O Mg O O Mg O O Mo Mo O O O O Mo Mo O O Mg O O Mg O O", "substrate_atoms": 88, "positions_from_the_learned_potential_A": [[-8.33, 5.47, 7.95], [-6.24, 10.12, 7.29], [-6.24, 8.82, 9.51], [-8.32, 7.35, 9.61], [-8.32, 5.87, 11.71], [-6.24, 10.27, 11.65], [-6.24, 8.83, 13.75], [-8.32, 7.36, 13.75], [-8.32, 5.89, 15.83], [-6.24, 10.3, 15.83], [-6.24, 8.83, 17.91], [-8.32, 7.36, 17.91], [-8.32, 5.89, 19.99], [-6.24, 10.3, 19.99], [-6.24, 8.83, 22.08], [-8.32, 7.36, 22.08], [-8.32, 5.89, 24.16], [-6.25, 10.3, 24.16], [-6.29, 8.92, 26.33], [-8.3, 7.35, 26.25], [-8.29, 5.58, 28.09], [-6.26, 10.25, 28.49], [-4.16, 5.47, 7.95], [-6.24, 4.23, 7.29], [-2.08, 8.82, 9.51], [-4.16, 7.35, 9.61], [-4.16, 5.87, 11.71], [-6.24, 4.38, 11.65], [-2.08, 8.83, 13.75], [-4.16, 7.36, 13.75], [-4.16, 5.89, 15.83], [-6.24, 4.41, 15.83], [-2.08, 8.83, 17.91], [-4.16, 7.36, 17.91], [-4.16, 5.89, 19.99], [-6.24, 4.41, 19.99], [-2.08, 8.83, 22.08], [-4.16, 7.36, 22.08], [-4.17, 5.88, 24.13], [-6.24, 4.41, 24.13], [-2.07, 8.79, 26.19], [-4.2, 7.43, 26.17], [-4.18, 5.61, 27.87], [-6.2, 4.27, 28.27], [-8.33, 11.35, 7.95], [2.08, 4.23, 7.29], [-10.4, 8.82, 9.51], [0.0, 1.47, 9.61], [-8.32, 11.75, 11.71], [2.08, 4.38, 11.65], [-10.41, 8.83, 13.75], [0.0, 1.47, 13.75], [0.0, 0.0, 15.83], [2.08, 4.41, 15.83], [-10.41, 8.83, 17.91], [0.0, 1.47, 17.91], [0.0, 0.0, 19.99], [2.08, 4.41, 19.99], [-10.41, 8.83, 22.08], [0.0, 1.47, 22.08], [4.15, 5.89, 24.16], [2.08, 4.4, 24.13], [-10.39, 8.78, 26.18], [-0.02, 1.5, 26.23], [-8.33, 11.61, 28.15], [2.12, 4.28, 28.24], [-0.0, 5.47, 7.95], [-2.08, 4.23, 7.29], [-2.08, 2.93, 9.51], [0.0, 7.35, 9.61], [0.0, 5.87, 11.71], [-2.08, 4.38, 11.65], [-2.08, 2.94, 13.75], [0.0, 7.36, 13.75], [0.0, 5.89, 15.83], [-2.08, 4.41, 15.83], [-2.08, 2.94, 17.91], [0.0, 7.36, 17.91], [0.0, 5.89, 19.99], [-2.08, 4.41, 19.99], [-2.08, 2.94, 22.08], [0.0, 7.36, 22.08], [0.0, 5.88, 24.16], [-2.09, 4.4, 24.18], [-2.1, 2.94, 26.3], [0.01, 7.33, 26.27], [0.03, 5.58, 28.14], [-2.12, 4.35, 28.42], [-3.64, 1.72, 48.71], [-4.25, 4.6, 48.52], [-2.53, 3.45, 48.3], [-1.72, 5.48, 48.51], [-8.52, 11.29, 48.36], [-9.69, 9.57, 48.16], [-0.81, 2.33, 48.32], [1.11, 4.84, 48.35], [-0.06, 6.1, 48.0], [0.38, 1.12, 47.86], [-2.46, 3.26, 46.34], [-0.19, 6.4, 46.28], [2.38, 3.65, 46.22], [0.61, 1.04, 46.13], [-2.2, 3.17, 44.63], [2.37, 4.08, 44.53], [1.26, 5.38, 44.23], [-1.0, 1.99, 44.22], [-0.49, 6.48, 44.27], [-1.64, 4.76, 44.13], [-2.22, 7.68, 44.23], [-11.82, 6.73, 44.12], [-3.78, 2.59, 43.86], [1.77, 2.6, 43.67], [-0.72, 6.51, 42.21], [-11.82, 6.52, 42.02], [-3.77, 2.39, 41.76], [-2.96, 4.34, 41.64], [2.75, 4.32, 41.63], [1.56, 2.62, 41.61], [-2.1, 1.22, 41.57], [-0.17, 3.78, 41.55], [-1.32, 5.06, 41.31], [3.29, 5.94, 41.17], [-3.83, 2.16, 39.78], [-1.39, 5.54, 39.63], [1.22, 2.54, 39.62], [3.66, 5.92, 39.48], [-3.46, 2.14, 38.08], [1.16, 3.02, 37.94], [-0.0, 4.3, 37.7], [1.94, 6.86, 37.68], [-1.72, 5.45, 37.64], [-2.92, 3.76, 37.62], [-9.7, 9.62, 37.62], [3.61, 5.69, 37.49], [-0.84, 7.45, 37.23], [0.54, 1.57, 37.04], [-1.94, 5.47, 35.58], [3.61, 5.48, 35.39], [-0.84, 7.26, 35.12], [-4.21, 3.38, 34.93], [1.49, 3.34, 34.95], [0.33, 1.6, 35.0], [0.84, 6.1, 35.08], [-1.41, 2.75, 34.83], [-2.55, 4.05, 34.64], [2.03, 4.97, 34.54], [-0.64, 6.99, 33.09], [-2.61, 4.59, 32.98], [0.03, 1.29, 33.01], [2.16, 5.03, 32.79], [-0.56, 7.09, 31.36], [-0.04, 1.82, 31.36], [-1.23, 3.09, 31.24], [0.54, 5.92, 30.54], [-2.92, 4.42, 30.99], [-4.2, 2.83, 30.95], [1.55, 2.59, 30.99], [2.28, 4.59, 30.83], [-2.19, 6.61, 30.74], [-0.59, 0.48, 30.26], [-9.88, 4.66, 48.71], [-10.49, 7.54, 48.52], [-8.77, 6.39, 48.3], [-7.96, 8.43, 48.51], [-2.28, 8.35, 48.36], [-3.44, 6.62, 48.16], [-7.05, 5.27, 48.32], [-5.14, 7.78, 48.35], [-6.3, 9.05, 48.0], [-5.86, 4.06, 47.86], [-8.71, 6.2, 46.34], [-6.44, 9.34, 46.28], [-3.86, 6.59, 46.22], [-5.64, 3.98, 46.13], [-8.44, 6.12, 44.63], [-3.87, 7.02, 44.53], [-4.99, 8.32, 44.23], [-7.24, 4.93, 44.22], [-6.73, 9.42, 44.27], [-7.88, 7.7, 44.13], [-8.46, 10.62, 44.23], [-5.58, 3.78, 44.12], [-10.02, 5.54, 43.86], [-4.48, 5.55, 43.67], [-6.96, 9.45, 42.21], [-5.58, 3.57, 42.02], [-10.02, 5.33, 41.76], [-9.2, 7.28, 41.64], [-3.49, 7.26, 41.63], [-4.69, 5.57, 41.61], [-8.35, 4.16, 41.57], [-6.41, 6.72, 41.55], [-7.57, 8.0, 41.31], [-2.95, 8.88, 41.17], [-10.07, 5.1, 39.78], [-7.63, 8.48, 39.63], [-5.02, 5.48, 39.62], [-2.58, 8.86, 39.48], [-9.7, 5.08, 38.08], [-5.09, 5.96, 37.94], [-6.24, 7.25, 37.7], [-4.31, 9.8, 37.68], [-7.97, 8.4, 37.64], [-9.17, 6.71, 37.62], [-3.46, 6.68, 37.62], [-2.64, 8.64, 37.49], [-7.08, 10.39, 37.23], [-5.7, 4.51, 37.04], [-8.18, 8.42, 35.58], [-2.64, 8.43, 35.39], [-7.11, 10.21, 35.14], [-10.42, 6.3, 35.0], [-4.83, 6.28, 35.27], [-5.93, 4.59, 35.0], [-5.43, 9.06, 34.93], [-7.68, 5.58, 35.13], [-8.74, 6.91, 34.76], [-4.23, 7.83, 34.69], [-7.22, 10.01, 33.17], [-8.61, 7.27, 33.06], [-6.2, 5.18, 32.89], [-3.87, 7.56, 33.03], [-6.84, 9.94, 31.48], [-6.38, 5.07, 31.16], [-7.63, 6.22, 30.51], [-5.64, 8.68, 31.26], [-9.19, 7.38, 31.2], [-10.44, 5.72, 31.16], [-4.68, 5.67, 30.63], [-3.95, 7.61, 31.1], [-8.45, 9.35, 30.83], [-7.03, 3.45, 31.02]], "relaxed_positions_A": [[-8.33, 5.47, 7.95], [-6.24, 10.12, 7.29], [-6.24, 8.82, 9.51], [-8.32, 7.35, 9.61], [-8.32, 5.87, 11.71], [-6.24, 10.27, 11.65], [-6.24, 8.83, 13.75], [-8.32, 7.36, 13.75], [-8.32, 5.89, 15.83], [-6.24, 10.3, 15.83], [-6.24, 8.83, 17.91], [-8.32, 7.36, 17.91], [-8.32, 5.89, 19.99], [-6.24, 10.3, 19.99], [-6.24, 8.83, 22.08], [-8.32, 7.36, 22.08], [-8.32, 5.88, 24.15], [-6.25, 10.3, 24.16], [-6.29, 8.91, 26.31], [-8.31, 7.36, 26.24], [-8.29, 5.55, 28.01], [-6.25, 10.21, 28.49], [-4.16, 5.47, 7.95], [-6.24, 4.23, 7.29], [-2.08, 8.82, 9.51], [-4.16, 7.35, 9.61], [-4.16, 5.87, 11.71], [-6.24, 4.38, 11.65], [-2.08, 8.83, 13.75], [-4.16, 7.36, 13.75], [-4.16, 5.89, 15.83], [-6.24, 4.41, 15.83], [-2.08, 8.83, 17.91], [-4.16, 7.36, 17.91], [-4.16, 5.89, 19.99], [-6.24, 4.41, 19.99], [-2.08, 8.83, 22.08], [-4.16, 7.36, 22.08], [-4.17, 5.88, 24.13], [-6.25, 4.41, 24.13], [-2.09, 8.78, 26.18], [-4.22, 7.41, 26.19], [-4.21, 5.57, 27.88], [-6.23, 4.21, 28.31], [-8.33, 11.35, 7.95], [2.08, 4.23, 7.29], [-10.4, 8.82, 9.51], [0.0, 1.47, 9.61], [-8.32, 11.75, 11.71], [2.08, 4.38, 11.65], [-10.41, 8.83, 13.75], [0.0, 1.47, 13.75], [0.0, 0.0, 15.83], [2.08, 4.41, 15.83], [-10.41, 8.83, 17.91], [0.0, 1.47, 17.91], [0.0, 0.0, 19.99], [2.08, 4.41, 19.99], [-10.41, 8.83, 22.08], [0.0, 1.47, 22.08], [4.15, 5.89, 24.16], [2.08, 4.41, 24.14], [-10.41, 8.78, 26.19], [-0.02, 1.48, 26.25], [-8.35, 11.57, 28.14], [2.1, 4.24, 28.28], [-0.0, 5.47, 7.95], [-2.08, 4.23, 7.29], [-2.08, 2.93, 9.51], [0.0, 7.35, 9.61], [0.0, 5.87, 11.71], [-2.08, 4.38, 11.65], [-2.08, 2.94, 13.75], [0.0, 7.36, 13.75], [0.0, 5.89, 15.83], [-2.08, 4.41, 15.83], [-2.08, 2.94, 17.91], [0.0, 7.36, 17.91], [0.0, 5.89, 19.99], [-2.08, 4.41, 19.99], [-2.08, 2.94, 22.08], [0.0, 7.36, 22.08], [-0.01, 5.87, 24.15], [-2.1, 4.4, 24.19], [-2.1, 2.93, 26.3], [-0.01, 7.33, 26.26], [0.02, 5.57, 28.1], [-2.13, 4.32, 28.45], [-3.63, 1.73, 48.75], [-4.24, 4.61, 48.56], [-2.52, 3.45, 48.34], [-1.71, 5.49, 48.55], [-8.51, 11.3, 48.39], [-9.68, 9.57, 48.2], [-0.8, 2.34, 48.36], [1.11, 4.85, 48.39], [-0.06, 6.11, 48.03], [0.38, 1.12, 47.9], [-2.46, 3.27, 46.38], [-0.19, 6.4, 46.31], [2.39, 3.66, 46.26], [0.61, 1.05, 46.17], [-2.19, 3.18, 44.67], [2.38, 4.09, 44.57], [1.26, 5.39, 44.27], [-1.0, 2.0, 44.26], [-0.48, 6.48, 44.31], [-1.63, 4.77, 44.16], [-2.21, 7.69, 44.27], [-11.81, 6.73, 44.16], [-3.77, 2.6, 43.9], [1.77, 2.61, 43.71], [-0.71, 6.51, 42.25], [-11.81, 6.52, 42.06], [-3.77, 2.39, 41.8], [-2.95, 4.35, 41.67], [2.76, 4.33, 41.67], [1.56, 2.63, 41.65], [-2.1, 1.23, 41.61], [-0.16, 3.78, 41.59], [-1.32, 5.06, 41.34], [3.3, 5.95, 41.21], [-3.82, 2.16, 39.81], [-1.38, 5.55, 39.67], [1.23, 2.55, 39.65], [3.67, 5.93, 39.51], [-3.45, 2.15, 38.12], [1.16, 3.03, 37.98], [0.01, 4.31, 37.74], [1.94, 6.87, 37.72], [-1.72, 5.46, 37.67], [-2.92, 3.77, 37.66], [-9.69, 9.63, 37.65], [3.61, 5.7, 37.53], [-0.83, 7.45, 37.27], [0.55, 1.58, 37.08], [-1.93, 5.48, 35.62], [3.61, 5.49, 35.43], [-0.83, 7.27, 35.13], [-4.19, 3.39, 34.96], [1.5, 3.35, 35.01], [0.34, 1.61, 35.02], [0.85, 6.11, 35.12], [-1.4, 2.77, 34.87], [-2.54, 4.07, 34.66], [2.04, 4.97, 34.58], [-0.65, 6.99, 33.12], [-2.6, 4.6, 33.01], [0.03, 1.28, 33.04], [2.18, 5.03, 32.84], [-0.55, 7.08, 31.39], [-0.03, 1.82, 31.39], [-1.21, 3.09, 31.27], [0.56, 5.89, 30.62], [-2.89, 4.4, 31.01], [-4.17, 2.81, 30.96], [1.56, 2.59, 31.02], [2.28, 4.6, 30.87], [-2.16, 6.62, 30.74], [-0.59, 0.48, 30.28], [-9.88, 4.67, 48.75], [-10.48, 7.55, 48.56], [-8.76, 6.4, 48.34], [-7.95, 8.43, 48.55], [-2.27, 8.35, 48.39], [-3.44, 6.63, 48.2], [-7.04, 5.28, 48.36], [-5.13, 7.79, 48.39], [-6.3, 9.05, 48.03], [-5.86, 4.07, 47.9], [-8.7, 6.21, 46.38], [-6.43, 9.34, 46.31], [-3.85, 6.6, 46.26], [-5.63, 3.99, 46.17], [-8.44, 6.12, 44.67], [-3.87, 7.03, 44.57], [-4.98, 8.33, 44.27], [-7.24, 4.94, 44.26], [-6.72, 9.43, 44.31], [-7.87, 7.71, 44.16], [-8.46, 10.63, 44.27], [-5.57, 3.79, 44.16], [-10.01, 5.54, 43.9], [-4.47, 5.55, 43.71], [-6.95, 9.46, 42.25], [-5.57, 3.58, 42.06], [-10.01, 5.33, 41.8], [-9.19, 7.29, 41.67], [-3.48, 7.27, 41.67], [-4.68, 5.57, 41.65], [-8.34, 4.17, 41.61], [-6.4, 6.73, 41.59], [-7.56, 8.01, 41.34], [-2.95, 8.89, 41.21], [-10.07, 5.11, 39.81], [-7.63, 8.49, 39.67], [-5.02, 5.49, 39.65], [-2.58, 8.87, 39.51], [-9.7, 5.09, 38.12], [-5.08, 5.97, 37.98], [-6.24, 7.25, 37.74], [-4.3, 9.81, 37.72], [-7.96, 8.4, 37.67], [-9.16, 6.71, 37.66], [-3.45, 6.69, 37.65], [-2.63, 8.64, 37.53], [-7.07, 10.4, 37.27], [-5.69, 4.52, 37.08], [-8.18, 8.42, 35.62], [-2.63, 8.43, 35.43], [-7.1, 10.21, 35.16], [-10.42, 6.31, 35.04], [-4.83, 6.31, 35.34], [-5.91, 4.62, 35.02], [-5.4, 9.1, 34.96], [-7.68, 5.59, 35.18], [-8.74, 6.92, 34.79], [-4.22, 7.84, 34.71], [-7.23, 10.01, 33.21], [-8.61, 7.27, 33.1], [-6.15, 5.2, 32.98], [-3.86, 7.55, 33.06], [-6.83, 9.94, 31.51], [-6.35, 5.08, 31.25], [-7.59, 6.21, 30.61], [-5.63, 8.68, 31.3], [-9.18, 7.37, 31.22], [-10.43, 5.72, 31.19], [-4.66, 5.66, 30.68], [-3.92, 7.63, 31.12], [-8.43, 9.36, 30.85], [-6.98, 3.46, 31.1]], "largest_force_eV_per_A": 0.078}, "run_times": ["structure search with the learned potential PET-MAD and D3 (232 atoms): 428 s on 16 vCPUs (Intel Xeon).", "r²SCAN+rVV10 potentials and edges of a bulk crystal in our DFT code, 2 runs (2 to 24 atoms): 13 to 17 s each on 16 vCPUs (Intel Xeon).", "HSE06 band edges of a bulk crystal in our DFT code (2 atoms): 19 s on 16 vCPUs (Intel Xeon).", "HSE06 band edges of a bulk crystal in our DFT code (24 atoms): 19 s on 60 vCPUs (AMD EPYC).", "r²SCAN+rVV10 relaxation of a slab in our DFT code, 3 runs (88 to 232 atoms): 52 to 686 s each on 16 vCPUs (AMD EPYC).", "r²SCAN+rVV10 single point of a slab in our DFT code, 3 runs (88 to 232 atoms): 63 to 275 s each on 16 vCPUs (AMD EPYC)."]}